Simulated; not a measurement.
{"property": "energy of slip along a plane", "host": "Hf", "host_structure": "hcp", "slip": "slip by 1/3[-1 -1 2 3] on (1 1 -2 2)", "series": ["The slip by 1/3[-1 -1 2 3] on (1 1 -2 2) in hcp crystals", "Slip in hcp Hf"], "definition": "It's the generalised stacking-fault energy: the excess over the perfect crystal, for each unit of area, as the crystal above a plane slips on that below. Its highest value is the unstable fault energy, and isn't a dislocation's Peierls barrier. On the straight path the atoms and the cell relax only along the normal. On the free path they also relax sideways, at right angles to the vector. No atom relaxes along the vector, and the plane keeps its smallest cell, so a lower route may exist.", "method": "r²SCAN, with plane waves and PAW, in a leaning periodic cell of 32 atoms with no vacuum, and one slip plane in its 22 Å. The learned potential PET-MAD mapped 187 shifts, up to 2.1 Å to either side of the straight path. Its lowest route gave the free path's starts. The plane waves faded out smoothly about a cutoff of 330 eV, with Gaussian smearing of 0.2 eV, and energies are taken to zero width. It was relaxed on 6×6×1 k-points, and its energy is on 10×10×2. The DFT code's search for lower electronic states ran on each final structure, on the coarser mesh, and included magnetic ones. PBEsol, RPBE and LDA repeated the highest points as single points on r²SCAN's structures, at 300, 300 and 300 eV. The structures were scaled by 0.989 for PBEsol, 1.012 for RPBE and 0.977 for LDA, which brings the pure host to that functional's own volume. There is no spin–orbit coupling, and no vibration or temperature. Neighbours are listed out to 3.81 Å, or to 1.22 times the nearest one's distance if that is more.", "known_errors": "The energy of slip hasn't been checked against measurements. Cells half as long again moved six curves' tops by 0.3% on average. A search on a wider grid, with about four times the points, found no lower unbroken path for any of 20 curves drawn at random.", "geometry_r2SCAN": {"vector_in_the_printed_cells_ang": [0.0, 5.975, 0.0], "its_length_ang": 5.975, "gap_between_the_atomic_planes_ang": 1.351}, "straight_path": {"highest_energy_mJ_per_m2": {"r2SCAN": 1318, "PBEsol": 1245, "RPBE": 1174, "LDA": 1225}, "agreement": "The methods agree on the sign. They span 144, or 12% of their mean size.", "its_share_of_the_vector": 0.69, "steepest_slope_r2SCAN_GPa": 12.49, "curve_r2SCAN": {"share_of_the_vector": [0.062, 0.125, 0.188, 0.25, 0.312, 0.375, 0.438, 0.5, 0.562, 0.625, 0.688, 0.75, 0.812, 0.875, 0.938], "energy_mJ_per_m2": [213, 647, 843, 788, 644, 539, 544, 694, 991, 1246, 1318, 1208, 940, 571, 187], "restoring_stress_GPa": [10.43, 9.44, 1.38, -3.09, -3.7, -1.45, 1.72, 6.09, 8.5, 4.7, -0.52, -5.18, -8.8, -10.69, -8.93], "expansion_along_the_normal_ang": [0.04, 0.16, 0.29, 0.34, 0.34, 0.3, 0.24, 0.19, 0.21, 0.27, 0.28, 0.24, 0.16, 0.08, 0.02], "shortest_distance_across_the_plane_ang": ["Hf–Hf 3.04", "Hf–Hf 3.04", "Hf–Hf 3.08", "Hf–Hf 3.08", "Hf–Hf 3.07", "Hf–Hf 2.98", "Hf–Hf 2.83", "Hf–Hf 2.73", "Hf–Hf 2.72", "Hf–Hf 2.75", "Hf–Hf 2.77", "Hf–Hf 2.77", "Hf–Hf 2.79", "Hf–Hf 2.83", "Hf–Hf 2.93"]}, "at_the_highest_point_r2SCAN": {"on_the_coarser_mesh_mJ_per_m2": 1318, "nearest_inequivalent_atoms": [{"element": "Hf", "height_ang": -4.82, "neighbours_ang": "1 Hf at 3.080, 2 Hf at 3.127, 3 Hf at 3.152, 2 Hf at 3.163, 1 Hf at 3.222, 3 Hf at 3.232"}, {"element": "Hf", "height_ang": -3.58, "neighbours_ang": "1 Hf at 3.008, 2 Hf at 3.081, 1 Hf at 3.094, 2 Hf at 3.127, 2 Hf at 3.152, 1 Hf at 3.167, 1 Hf at 3.198, 2 Hf at 3.268"}, {"element": "Hf", "height_ang": -2.08, "neighbours_ang": "1 Hf at 3.011, 2 Hf at 3.085, 2 Hf at 3.127, 1 Hf at 3.164, 1 Hf at 3.198, 1 Hf at 3.235, 2 Hf at 3.268, 1 Hf at 3.285"}, {"element": "Hf", "height_ang": -1.02, "neighbours_ang": "1 Hf at 2.766, 2 Hf at 3.010, 3 Hf at 3.084, 2 Hf at 3.127, 1 Hf at 3.285"}], "cell_ang": [[5.54, 0.0, 0.0], [0.0, 5.975, 0.0], [0.0, 2.361, 21.896]], "atoms_ang": ["Hf 0.923 0.210 0.966", "Hf 1.847 3.197 0.966", "Hf 3.693 5.329 2.292", "Hf 4.617 2.341 2.292", "Hf 0.923 4.473 3.677", "Hf 1.847 1.485 3.677", "Hf 3.693 3.617 4.979", "Hf 4.617 0.629 4.979", "Hf 0.923 2.761 6.406", "Hf 1.847 5.748 6.406", "Hf 3.693 1.904 7.643", "Hf 4.617 4.892 7.643", "Hf 0.923 1.048 9.151", "Hf 1.847 4.036 9.151", "Hf 3.693 6.167 10.205", "Hf 4.617 3.180 10.205", "Hf 0.923 3.444 12.247", "Hf 1.847 6.432 12.247", "Hf 3.693 2.588 13.302", "Hf 4.617 5.576 13.302", "Hf 0.923 1.732 14.810", "Hf 1.847 4.720 14.810", "Hf 3.693 6.851 16.047", "Hf 4.617 3.863 16.047", "Hf 0.923 5.995 17.474", "Hf 1.847 3.007 17.474", "Hf 3.693 5.139 18.776", "Hf 4.617 2.151 18.776", "Hf 0.923 4.283 20.160", "Hf 1.847 7.270 20.160", "Hf 3.693 3.427 21.487", "Hf 4.617 6.414 21.487"]}}, "free_path": {"highest_energy_mJ_per_m2": {"r2SCAN": 998, "PBEsol": 935, "RPBE": 893, "LDA": 912}, "agreement": "The methods agree on the sign. They span 105, or 11% of their mean size.", "its_share_of_the_vector": 0.69, "curve_r2SCAN": {"share_of_the_vector": [0.062, 0.125, 0.188, 0.25, 0.312, 0.375, 0.438, 0.5, 0.562, 0.625, 0.688, 0.75, 0.812, 0.875, 0.938], "energy_mJ_per_m2": [192, 634, 834, 776, 620, 485, 446, 524, 725, 922, 998, 920, 703, 422, 144], "restoring_stress_GPa": [9.79, 10.28, 1.23, -3.23, -4.28, -2.48, 0.28, 3.76, 6.32, 4.05, -0.01, -4.23, -7.01, -7.84, -6.54], "expansion_along_the_normal_ang": [0.02, 0.14, 0.3, 0.34, 0.34, 0.3, 0.25, 0.21, 0.23, 0.28, 0.29, 0.26, 0.2, 0.13, 0.04], "move_to_the_side_ang": [0.0, 0.0, 0.0, 0.0, 0.0, 0.0, 0.0, 0.0, 0.0, 0.0, 0.0, 0.0, 0.0, 0.0, 0.0], "shortest_distance_across_the_plane_ang": ["Hf–Hf 3.03", "Hf–Hf 3.02", "Hf–Hf 3.09", "Hf–Hf 3.08", "Hf–Hf 3.06", "Hf–Hf 3.07", "Hf–Hf 2.95", "Hf–Hf 2.88", "Hf–Hf 2.88", "Hf–Hf 2.90", "Hf–Hf 2.92", "Hf–Hf 2.93", "Hf–Hf 2.96", "Hf–Hf 2.98", "Hf–Hf 3.02"]}, "at_the_highest_point_r2SCAN": {"on_the_coarser_mesh_mJ_per_m2": 1008, "nearest_inequivalent_atoms": [{"element": "Hf", "height_ang": -4.85, "neighbours_ang": "2 Hf at 3.117, 1 Hf at 3.124, 1 Hf at 3.129, 1 Hf at 3.135, 1 Hf at 3.155, 1 Hf at 3.174, 1 Hf at 3.179, 1 Hf at 3.202, 1 Hf at 3.211, 1 Hf at 3.218, 1 Hf at 3.227"}, {"element": "Hf", "height_ang": -3.55, "neighbours_ang": "1 Hf at 2.996, 1 Hf at 3.108, 3 Hf at 3.120, 1 Hf at 3.127, 1 Hf at 3.174, 1 Hf at 3.179, 1 Hf at 3.185, 2 Hf at 3.201, 1 Hf at 3.260"}, {"element": "Hf", "height_ang": -2.12, "neighbours_ang": "1 Hf at 3.012, 2 Hf at 3.100, 1 Hf at 3.129, 2 Hf at 3.197, 2 Hf at 3.204, 1 Hf at 3.219, 1 Hf at 3.254, 1 Hf at 3.262"}, {"element": "Hf", "height_ang": -0.94, "neighbours_ang": "1 Hf at 2.918, 1 Hf at 2.995, 1 Hf at 3.011, 2 Hf at 3.038, 1 Hf at 3.127, 1 Hf at 3.195, 1 Hf at 3.205, 1 Hf at 3.254"}, {"element": "Hf", "height_ang": -0.94, "neighbours_ang": "1 Hf at 2.919, 1 Hf at 2.996, 1 Hf at 3.012, 2 Hf at 3.038, 1 Hf at 3.129, 1 Hf at 3.195, 1 Hf at 3.206, 1 Hf at 3.254"}, {"element": "Hf", "height_ang": 2.12, "neighbours_ang": "1 Hf at 3.011, 2 Hf at 3.100, 1 Hf at 3.128, 2 Hf at 3.196, 2 Hf at 3.204, 1 Hf at 3.218, 1 Hf at 3.254, 1 Hf at 3.260"}], "cell_ang": [[5.54, 0.0, 0.0], [0.0, 5.975, 0.0], [0.001, 2.361, 21.905]], "atoms_ang": ["Hf 0.924 0.210 0.959", "Hf 1.849 3.197 0.959", "Hf 3.693 5.329 2.301", "Hf 4.620 2.341 2.301", "Hf 0.926 4.473 3.665", "Hf 1.847 1.485 3.665", "Hf 3.698 3.617 4.994", "Hf 4.615 0.629 4.995", "Hf 0.942 2.761 6.382", "Hf 1.831 5.748 6.383", "Hf 3.709 1.904 7.680", "Hf 4.603 4.892 7.680", "Hf 0.972 1.048 9.107", "Hf 1.799 4.036 9.108", "Hf 3.879 6.167 10.292", "Hf 4.432 3.180 10.294", "Hf 1.110 3.444 12.172", "Hf 1.662 6.432 12.170", "Hf 3.743 2.588 13.356", "Hf 4.569 5.576 13.355", "Hf 0.939 1.732 14.783", "Hf 1.834 4.720 14.783", "Hf 3.713 6.851 16.081", "Hf 4.601 3.863 16.081", "Hf 0.929 5.995 17.469", "Hf 1.846 3.007 17.468", "Hf 3.697 5.139 18.798", "Hf 4.617 2.151 18.798", "Hf 0.924 4.283 20.162", "Hf 1.850 7.270 20.162", "Hf 3.695 3.427 21.505", "Hf 4.620 6.414 21.505"]}}, "perfect_crystal_r2SCAN": {"space_group": "P6_3/mmc (194)", "unstrained_cell_to_which_the_indices_refer": {"a_ang": 3.198, "b_ang": 3.198, "c_ang": 5.047, "alpha": 90.0, "beta": 90.0, "gamma": 120.0}, "bulk_modulus_at_fixed_shape_and_sites_GPa": 110, "atoms": [{"element": "Hf", "neighbours_ang": "6 Hf at 3.127, 6 Hf at 3.199"}]}, "run_times": ["r²SCAN relaxation of the perfect crystal, in the DFT code (2 atoms): 20 s on 8 vCPUs (AMD EPYC).", "a search of paths of slip on the learned potential PET-MAD (20 atoms): 44 s on 16 vCPUs (AMD EPYC).", "r²SCAN single points of the perfect crystal, in the DFT code (32 atoms): 2,453 s on 8 vCPUs (Intel Xeon).", "r²SCAN relaxations and single points along a slip, in the DFT code, 30 runs (32 atoms): 253 to 2,690 s each on 16 vCPUs (AMD EPYC, AMD EPYC 9755, Intel Xeon, Intel Xeon 6975P-C, Intel Xeon Platinum 8375C).", "PBEsol search for the perfect crystal's volume, in the DFT code (2 atoms): 12 s on 8 vCPUs (Intel Xeon).", "PBEsol single points on r²SCAN's structures, in the DFT code (32 atoms): 453 s on 16 vCPUs (Intel Xeon).", "RPBE search for the perfect crystal's volume, in the DFT code (2 atoms): 15 s on 8 vCPUs (Intel Xeon).", "RPBE single points on r²SCAN's structures, in the DFT code (32 atoms): 262 s on 16 vCPUs (AMD EPYC).", "LDA search for the perfect crystal's volume, in the DFT code (2 atoms): 11 s on 8 vCPUs (Intel Xeon).", "LDA single points on r²SCAN's structures, in the DFT code (32 atoms): 221 s on 16 vCPUs (AMD EPYC)."]}